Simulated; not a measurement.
{"material": "I4/m Ga₂Te₅(101) on Fm-3m CdO(100)", "family": "junctions of semiconductors and insulators", "design": {"substrate": "CdO", "film": "Ga2Te5", "fit": 1}, "method": "One abrupt interface between two stoichiometric slabs in vacuum, at 0 K, with the film strained to the substrate. Indices are on the axes of each space group's standard setting. Each crystal was relaxed beforehand in r²SCAN+rVV10 in VASP. The learned potential PET-MAD ranked its faces and endings, and with D3 chose the arrangement, and but for magnetic metals and some other magnets set the film's thinning and inner displacements and each slab's far face, which DFT holds as they are. r²SCAN+rVV10 in our DFT code (PAW, 480 eV, dipole correction) relaxed up to 6 Å on each side of the interface, and the same atoms of each slab alone, for up to three pairs of endings. The values are those of the pair with the highest work of separation less the cost of its two cuts, which is the potential's less what the bare slabs gain in DFT. Band edges are those of the unstrained bulk crystals in HSE06, plus any spin–orbit shift from r²SCAN in VASP, lined up by the atoms' potentials in each slab's middle, and followed to the interface along any field there.", "check_against_measurements": {"summary": "The valence offsets were compared with published measurements on 103 pairs, whatever face was measured, and the conduction offsets on 40, many of them derived from measured gaps. They were 0.91 and 0.93 eV off (root mean square). Half of the valence offsets were within 0.38 eV, but 19 missed by over 1 eV, and the worst by 3.9 eV. Sorted afterwards, those with a face that is said to be made neutral by a partly filled plane, or with a warning of a field, did no better than predicting no change, and those with a gap of over 6 eV were about 1.2 eV off. The work and the dipole are unchecked. About a fifth of the library was added after this comparison: most of its magnets, ordered alloys and semimetals, every crystal of over 24 atoms, and those with Pr, Nd or a noble gas.", "properties": {"valence offset": {"bar": "missed, with a mean error in a change of 0.92 eV, against a bar of 0.35 and 1.76 for predicting no change", "least_change_taken_as_resolved": "0.95 eV"}, "conduction offset": {"bar": "missed, with a mean error in a change of 0.70 eV, against a bar of 0.35 and 1.42 for predicting no change", "least_change_taken_as_resolved": "0.95 eV"}}}, "known_limit": "Our DFT code often warns that a k-mesh, which is shifted off Γ, lacks the crystal's symmetry. For 107 bulk crystals with that warning, the HSE06 gaps were within 0.1 eV of VASP's. Its effect on the slabs is untested.", "warnings": ["Nothing tests how far the two crystals would react in time, or whether this interface could be grown. Other faces, endings or oxygen contents can give very different values."], "caution": "Some of these results are doubtful; see the notes after them.", "substrate": {"formula": "CdO", "space_group": "Fm-3m", "lattice_lengths_A": [4.706, 4.706, 4.706], "face": "(100)", "cells_in_the_ending": 1, "outer_planes_before_relaxing": "CdO, CdO at 2.4 Å", "on_the_relaxed_bare_face": "each element's outermost atom lies at a depth of 0.0 Å for O and 0.0 Å for Cd", "hse06_gap_eV": 0.88, "r2scan_rvv10_gap_without_spin_orbit_coupling_eV": 0.06, "spin_orbit_coupling_included": true, "bare_ionisation_energy_eV": 5.72, "bare_electron_affinity_eV": 4.84}, "film": {"formula": "Ga2Te5", "space_group": "I4/m", "lattice_lengths_A": [8.016, 8.016, 6.861], "face": "(101)", "cells_in_the_ending": 1, "outer_planes_before_relaxing": "Te, Ga at 0.4 Å, Te at 0.8 Å, Te at 1.7 Å", "on_the_relaxed_bare_face": "each element's outermost atom lies at a depth of 0.0 Å for Te and 1.5 Å for Ga", "note": "The lattice lengths are the unstrained crystal's, and the bare levels the strained film's.", "hse06_gap_eV": 1.5, "r2scan_rvv10_gap_without_spin_orbit_coupling_eV": 1.18, "spin_orbit_coupling_included": true, "bare_ionisation_energy_eV": 5.47, "bare_electron_affinity_eV": 3.97}, "fit": "2 cells of Ga₂Te₅(101) on 8 of CdO(100), with [1-1-1] along [011], in 88.6 Å² and 230 atoms; the film is strained by +4.5% and +0.2% in the plane and −0.8% along its normal", "values": {"valence_offset_eV": 1.3, "conduction_offset_eV": 1.92, "work_of_separation_J_per_m2": 0.69, "shortest_distance_across_A": 1.87, "interface_dipole_eV": 1.05, "alignment": "a broken gap (type III), with the lower conduction edge in CdO and the higher valence edge in Ga₂Te₅"}, "standard_errors": {"valence_offset_eV": 0.2, "conduction_offset_eV": 0.2, "interface_dipole_eV": 0.2}, "definitions": {"valence_offset_eV": "The film's valence edge less the substrate's.", "conduction_offset_eV": "The film's conduction edge less the substrate's.", "work_of_separation_J_per_m2": "The energy to part the interface into two relaxed slabs, with the film still strained.", "shortest_distance_across_A": "The shortest distance between an atom of the substrate and one of the film.", "interface_dipole_eV": "How far joining raises the film's levels against the substrate's, from where a common vacuum level puts them.", "standard_errors": "Rough allowances for tied endings, a field in a slab, charge in r²SCAN's bands or a semimetal's gap on the k-mesh. They aren't statistical, and leave out the method's own error."}, "search": ["the learned potential PET-MAD, with D3's dispersion, relaxed 32 placings, and has a work of separation of 0.68 J/m² for this one", "CdO ends, before relaxing and in one cell of its face, in CdO, CdO at 2.4 Å", "Ga₂Te₅ ends, before relaxing and in one cell of its face, in Te, Ga at 0.4 Å, Te at 0.8 Å, Te at 1.7 Å"], "other_endings": [], "bonding": "shortest distance across 1.87 Å (Ga–O, the film's atom first); contacts within 1.17 times their covalent radii and 0.7 Å of both atoms' shortest: Ga–O 2.3 per nm² at 1.87–1.88 Å, Te–Cd 2.3 per nm² at 2.84–3.05 Å", "structure": {"cell_A": [[-6.655, 0.0, 0.0], [-3.327, -13.31, 0.0], [0.0, 0.0, 61.44]], "symbols": "Cd O Cd O Cd O Cd O Cd O Cd O Cd O Cd O Cd O Cd O Cd O Cd O Cd O Cd O Cd O Cd O Cd O Cd O Cd O Cd O Cd O Cd O Cd O Cd O Cd O Cd O Cd O Cd O Cd O Cd O Cd O Cd O Cd O Cd O Cd O Cd O Cd O Cd O Cd O Cd O Cd O Cd O Cd O Cd O Cd O Cd O Cd O Cd O Cd O Cd O Cd O Cd O Cd O Cd O Cd O Cd O Cd O Cd O Cd O Cd O Cd O Cd O Cd O Cd O Cd O Cd O Cd O Cd O Cd O Cd O Cd O Cd O Cd O Cd O Cd O Cd O Cd O Cd O Cd O Cd O Te Ga Te Te Te Ga Te Te Ga Te Te Te Ga Te Te Ga Te Te Te Ga Te Te Ga Te Te Te Ga Te Te Ga Te Te Te Ga Te Te Ga Te Te Te Ga Te Te Ga Te Te Te Ga Te Te Ga Te Te Te Ga Te Te Ga Te Te Te Ga Te Te Ga Te Te Te Ga Te", "substrate_atoms": 160, "positions_from_the_learned_potential_A": [[-4.99, -8.32, 6.86], [-6.66, -9.98, 6.85], [-6.66, -9.98, 9.18], [-5.0, -8.32, 9.19], [-4.99, -8.32, 11.52], [-6.65, -9.98, 11.52], [-6.65, -9.98, 13.87], [-4.99, -8.32, 13.87], [-4.99, -8.32, 16.23], [-6.65, -9.98, 16.23], [-6.65, -9.98, 18.58], [-4.99, -8.32, 18.58], [-4.99, -8.32, 20.93], [-6.65, -9.98, 20.93], [-6.65, -9.98, 23.28], [-4.99, -8.32, 23.28], [-4.95, -8.31, 25.6], [-6.68, -9.92, 25.7], [-6.55, -10.01, 27.94], [-4.83, -8.38, 27.9], [-4.99, -4.99, 6.86], [-6.66, -6.66, 6.85], [-6.66, -6.66, 9.18], [-5.0, -4.99, 9.19], [-4.99, -4.99, 11.52], [-6.65, -6.65, 11.52], [-6.65, -6.65, 13.87], [-4.99, -4.99, 13.87], [-4.99, -4.99, 16.23], [-6.65, -6.65, 16.23], [-6.65, -6.65, 18.58], [-4.99, -4.99, 18.58], [-4.99, -4.99, 20.93], [-6.65, -6.65, 20.93], [-6.65, -6.65, 23.28], [-4.99, -4.99, 23.28], [-4.97, -5.0, 25.6], [-6.66, -6.65, 25.74], [-6.42, -6.62, 28.04], [-4.89, -5.02, 27.94], [-4.99, -1.67, 6.86], [-6.66, -3.33, 6.85], [-6.66, -3.33, 9.18], [-5.0, -1.67, 9.19], [-4.99, -1.66, 11.52], [-6.65, -3.33, 11.52], [-6.65, -3.33, 13.87], [-4.99, -1.66, 13.87], [-4.99, -1.66, 16.23], [-6.65, -3.33, 16.23], [-6.65, -3.33, 18.58], [-4.99, -1.66, 18.58], [-4.99, -1.66, 20.93], [-6.65, -3.33, 20.93], [-6.65, -3.33, 23.28], [-4.99, -1.66, 23.28], [-5.03, -1.65, 25.57], [-6.73, -3.35, 25.73], [-6.56, -3.32, 28.04], [-5.13, -1.66, 27.85], [-8.32, -8.32, 6.86], [-3.33, -9.98, 6.85], [-3.33, -9.98, 9.18], [-8.32, -8.32, 9.19], [-8.32, -8.32, 11.52], [-3.33, -9.98, 11.52], [-3.33, -9.98, 13.87], [-8.32, -8.32, 13.87], [-8.32, -8.32, 16.23], [-3.33, -9.98, 16.23], [-3.33, -9.98, 18.58], [-8.32, -8.32, 18.58], [-8.32, -8.32, 20.93], [-3.33, -9.98, 20.93], [-3.33, -9.98, 23.28], [-8.32, -8.32, 23.28], [-8.3, -8.31, 25.58], [-3.28, -9.92, 25.63], [-3.41, -10.11, 27.96], [-8.05, -7.97, 28.61], [-1.66, -4.99, 6.86], [-3.33, -6.66, 6.85], [-3.33, -6.66, 9.18], [-1.67, -4.99, 9.19], [-1.66, -4.99, 11.52], [-3.33, -6.65, 11.52], [-3.33, -6.65, 13.87], [-1.66, -4.99, 13.87], [-1.66, -4.99, 16.23], [-3.33, -6.65, 16.23], [-3.33, -6.65, 18.58], [-1.66, -4.99, 18.58], [-1.66, -4.99, 20.93], [-3.33, -6.65, 20.93], [-3.33, -6.65, 23.28], [-1.66, -4.99, 23.28], [-1.64, -4.99, 25.59], [-3.21, -6.63, 25.76], [-3.28, -6.68, 28.08], [-1.59, -4.73, 28.42], [-1.66, -1.67, 6.86], [-3.33, -3.33, 6.85], [-3.33, -3.33, 9.18], [-1.67, -1.67, 9.19], [-1.66, -1.66, 11.52], [-3.33, -3.33, 11.52], [-3.33, -3.33, 13.87], [-1.66, -1.66, 13.87], [-1.66, -1.66, 16.23], [-3.33, -3.33, 16.23], [-3.33, -3.33, 18.58], [-1.66, -1.66, 18.58], [-1.66, -1.66, 20.93], [-3.33, -3.33, 20.93], [-3.33, -3.33, 23.28], [-1.66, -1.66, 23.28], [-1.69, -1.66, 25.56], [-3.28, -3.33, 25.68], [-3.43, -3.24, 27.92], [-1.99, -1.52, 28.69], [-4.99, -11.65, 6.86], [-3.33, -0.0, 6.85], [-3.33, -0.0, 9.18], [-5.0, -11.65, 9.19], [-4.99, -11.65, 11.52], [-3.33, -0.0, 11.52], [-3.33, -0.0, 13.87], [-4.99, -11.65, 13.87], [-4.99, -11.65, 16.23], [-3.33, -0.0, 16.23], [-3.33, -0.0, 18.58], [-4.99, -11.65, 18.58], [-4.99, -11.65, 20.93], [-3.33, -0.0, 20.93], [-3.33, -0.0, 23.28], [-4.99, -11.65, 23.28], [-5.0, -11.67, 25.57], [-3.34, -0.05, 25.67], [-6.8, -13.18, 28.0], [-4.98, -11.77, 27.83], [-8.32, -11.65, 6.86], [-0.0, -0.0, 6.85], [-0.0, -0.0, 9.18], [-8.32, -11.65, 9.19], [-8.32, -11.65, 11.52], [0.0, 0.0, 11.52], [0.0, 0.0, 13.87], [-8.32, -11.65, 13.87], [-8.32, -11.65, 16.23], [0.0, 0.0, 16.23], [0.0, 0.0, 18.58], [-8.32, -11.65, 18.58], [-8.32, -11.65, 20.93], [0.0, 0.0, 20.93], [0.0, 0.0, 23.28], [-8.32, -11.65, 23.28], [-8.35, -11.66, 25.58], [-0.08, -0.07, 25.63], [-0.07, -0.02, 28.01], [-8.47, -11.64, 27.83], [-5.97, -13.16, 54.59], [-1.54, -1.52, 53.04], [-5.79, -2.45, 53.52], [-8.16, -13.02, 52.84], [-2.59, -3.47, 51.64], [-6.65, -3.78, 51.35], [-4.22, -12.92, 50.98], [-5.69, -2.79, 49.09], [-3.28, -11.97, 48.69], [-7.31, -12.17, 48.32], [-1.55, -2.68, 47.41], [-4.11, -13.16, 46.47], [-4.82, -0.07, 46.11], [-4.08, -2.59, 45.71], [-7.16, -12.26, 43.92], [-3.09, -1.47, 43.52], [-0.47, -1.68, 43.15], [-9.68, -12.15, 42.24], [-3.92, -2.66, 41.3], [-1.3, -2.88, 40.94], [-5.55, -12.06, 40.54], [-6.97, -1.76, 38.75], [-6.22, -4.28, 38.35], [-8.6, -11.15, 37.98], [-2.83, -1.65, 37.07], [-5.39, -12.13, 36.13], [-9.43, -12.35, 35.77], [-5.36, -1.56, 35.37], [-8.47, -11.24, 33.63], [-4.36, -0.43, 33.19], [-1.73, -0.63, 32.68], [-6.15, -4.48, 31.84], [-5.17, -1.51, 30.92], [-2.52, -1.83, 30.45], [-2.14, -4.54, 30.47], [-7.64, -6.5, 54.59], [-6.53, -8.17, 53.04], [-4.13, -9.11, 53.52], [-3.17, -6.36, 52.84], [-7.58, -10.12, 51.64], [-4.99, -10.44, 51.35], [-5.88, -6.26, 50.98], [-4.02, -9.44, 49.09], [-4.94, -5.31, 48.69], [-2.32, -5.52, 48.32], [-6.54, -9.34, 47.41], [-5.77, -6.51, 46.47], [-3.16, -6.72, 46.11], [-2.41, -9.24, 45.71], [-2.17, -5.6, 43.92], [-8.08, -8.12, 43.52], [-5.46, -8.33, 43.15], [-4.69, -5.5, 42.24], [-8.91, -9.32, 41.3], [-6.29, -9.54, 40.94], [-7.21, -5.4, 40.54], [-5.31, -8.42, 38.75], [-4.56, -10.94, 38.35], [-3.6, -4.49, 37.98], [-7.83, -8.31, 37.07], [-7.06, -5.48, 36.13], [-4.44, -5.7, 35.77], [-3.7, -8.22, 35.37], [-3.57, -4.54, 33.48], [-2.8, -7.07, 33.2], [-6.89, -7.25, 32.57], [-4.43, -11.06, 31.94], [-3.88, -8.2, 31.06], [-8.01, -8.49, 30.41], [-7.01, -10.91, 30.54]], "relaxed_positions_A": [[-4.99, -8.32, 6.86], [-6.66, -9.98, 6.85], [-6.66, -9.98, 9.18], [-5.0, -8.32, 9.19], [-4.99, -8.32, 11.52], [-6.65, -9.98, 11.52], [-6.65, -9.98, 13.87], [-4.99, -8.32, 13.87], [-4.99, -8.32, 16.23], [-6.65, -9.98, 16.23], [-6.65, -9.98, 18.58], [-4.99, -8.32, 18.58], [-4.99, -8.32, 20.93], [-6.65, -9.98, 20.93], [-6.65, -9.98, 23.28], [-4.99, -8.32, 23.28], [-4.94, -8.32, 25.61], [-6.68, -9.95, 25.71], [-6.51, -9.97, 27.98], [-4.79, -8.35, 27.9], [-4.99, -4.99, 6.86], [-6.66, -6.66, 6.85], [-6.66, -6.66, 9.18], [-5.0, -4.99, 9.19], [-4.99, -4.99, 11.52], [-6.65, -6.65, 11.52], [-6.65, -6.65, 13.87], [-4.99, -4.99, 13.87], [-4.99, -4.99, 16.23], [-6.65, -6.65, 16.23], [-6.65, -6.65, 18.58], [-4.99, -4.99, 18.58], [-4.99, -4.99, 20.93], [-6.65, -6.65, 20.93], [-6.65, -6.65, 23.28], [-4.99, -4.99, 23.28], [-4.96, -5.0, 25.6], [-6.62, -6.72, 25.64], [-6.47, -6.62, 27.98], [-4.88, -5.05, 27.89], [-4.99, -1.67, 6.86], [-6.66, -3.33, 6.85], [-6.66, -3.33, 9.18], [-5.0, -1.67, 9.19], [-4.99, -1.66, 11.52], [-6.65, -3.33, 11.52], [-6.65, -3.33, 13.87], [-4.99, -1.66, 13.87], [-4.99, -1.66, 16.23], [-6.65, -3.33, 16.23], [-6.65, -3.33, 18.58], [-4.99, -1.66, 18.58], [-4.99, -1.66, 20.93], [-6.65, -3.33, 20.93], [-6.65, -3.33, 23.28], [-4.99, -1.66, 23.28], [-5.03, -1.67, 25.64], [-6.67, -3.32, 25.62], [-6.6, -3.46, 28.02], [-5.22, -1.75, 27.91], [-8.32, -8.32, 6.86], [-3.33, -9.98, 6.85], [-3.33, -9.98, 9.18], [-8.32, -8.32, 9.19], [-8.32, -8.32, 11.52], [-3.33, -9.98, 11.52], [-3.33, -9.98, 13.87], [-8.32, -8.32, 13.87], [-8.32, -8.32, 16.23], [-3.33, -9.98, 16.23], [-3.33, -9.98, 18.58], [-8.32, -8.32, 18.58], [-8.32, -8.32, 20.93], [-3.33, -9.98, 20.93], [-3.33, -9.98, 23.28], [-8.32, -8.32, 23.28], [-8.29, -8.32, 25.58], [-3.27, -9.95, 25.62], [-3.37, -10.08, 27.96], [-8.05, -8.07, 28.64], [-1.66, -4.99, 6.86], [-3.33, -6.66, 6.85], [-3.33, -6.66, 9.18], [-1.67, -4.99, 9.19], [-1.66, -4.99, 11.52], [-3.33, -6.65, 11.52], [-3.33, -6.65, 13.87], [-1.66, -4.99, 13.87], [-1.66, -4.99, 16.23], [-3.33, -6.65, 16.23], [-3.33, -6.65, 18.58], [-1.66, -4.99, 18.58], [-1.66, -4.99, 20.93], [-3.33, -6.65, 20.93], [-3.33, -6.65, 23.28], [-1.66, -4.99, 23.28], [-1.63, -5.0, 25.58], [-3.25, -6.69, 25.65], [-3.21, -6.63, 28.04], [-1.53, -5.0, 27.8], [-1.66, -1.67, 6.86], [-3.33, -3.33, 6.85], [-3.33, -3.33, 9.18], [-1.67, -1.67, 9.19], [-1.66, -1.66, 11.52], [-3.33, -3.33, 11.52], [-3.33, -3.33, 13.87], [-1.66, -1.66, 13.87], [-1.66, -1.66, 16.23], [-3.33, -3.33, 16.23], [-3.33, -3.33, 18.58], [-1.66, -1.66, 18.58], [-1.66, -1.66, 20.93], [-3.33, -3.33, 20.93], [-3.33, -3.33, 23.28], [-1.66, -1.66, 23.28], [-1.68, -1.67, 25.57], [-3.29, -3.28, 25.69], [-3.34, -3.34, 27.98], [-2.12, -1.36, 28.79], [-4.99, -11.65, 6.86], [-3.33, -0.0, 6.85], [-3.33, -0.0, 9.18], [-5.0, -11.65, 9.19], [-4.99, -11.65, 11.52], [-3.33, 0.0, 11.52], [-3.33, 0.0, 13.87], [-4.99, -11.65, 13.87], [-4.99, -11.65, 16.23], [-3.33, 0.0, 16.23], [-3.33, 0.0, 18.58], [-4.99, -11.65, 18.58], [-4.99, -11.65, 20.93], [-3.33, 0.0, 20.93], [-3.33, 0.0, 23.28], [-4.99, -11.65, 23.28], [-5.0, -11.67, 25.59], [-3.34, -0.04, 25.67], [-6.83, -13.14, 28.0], [-4.97, -11.72, 27.83], [-8.32, -11.65, 6.86], [-0.0, -0.0, 6.85], [-0.0, -0.0, 9.18], [-8.32, -11.65, 9.19], [-8.32, -11.65, 11.52], [0.0, 0.0, 11.52], [0.0, 0.0, 13.87], [-8.32, -11.65, 13.87], [-8.32, -11.65, 16.23], [0.0, 0.0, 16.23], [0.0, 0.0, 18.58], [-8.32, -11.65, 18.58], [-8.32, -11.65, 20.93], [0.0, 0.0, 20.93], [0.0, 0.0, 23.28], [-8.32, -11.65, 23.28], [-8.35, -11.67, 25.6], [-0.08, -0.07, 25.63], [-0.11, -0.05, 28.06], [-8.5, -11.67, 27.84], [-6.14, -13.1, 54.7], [-1.7, -1.47, 53.15], [-5.96, -2.4, 53.64], [-8.32, -12.96, 52.96], [-2.75, -3.41, 51.75], [-6.81, -3.73, 51.46], [-4.38, -12.86, 51.09], [-5.85, -2.74, 49.21], [-3.44, -11.91, 48.81], [-7.47, -12.12, 48.44], [-1.71, -2.63, 47.52], [-4.27, -13.11, 46.59], [-4.98, -0.01, 46.22], [-4.24, -2.53, 45.82], [-7.32, -12.2, 44.04], [-3.25, -1.42, 43.64], [-0.63, -1.62, 43.27], [-9.84, -12.1, 42.35], [-4.08, -2.61, 41.42], [-1.46, -2.83, 41.05], [-5.71, -12.0, 40.65], [-7.13, -1.71, 38.87], [-6.38, -4.23, 38.47], [-8.76, -11.09, 38.1], [-3.0, -1.6, 37.18], [-5.55, -12.08, 36.25], [-9.59, -12.3, 35.88], [-5.52, -1.51, 35.48], [-8.63, -11.17, 33.74], [-4.53, -0.36, 33.29], [-1.9, -0.51, 32.8], [-6.15, -4.35, 31.94], [-5.31, -1.46, 31.01], [-2.63, -1.71, 30.55], [-2.19, -4.27, 30.65], [-7.8, -6.45, 54.7], [-6.7, -8.12, 53.15], [-4.29, -9.06, 53.64], [-3.33, -6.31, 52.96], [-7.74, -10.07, 51.75], [-5.15, -10.39, 51.46], [-6.04, -6.21, 51.09], [-4.18, -9.39, 49.21], [-5.1, -5.26, 48.81], [-2.48, -5.46, 48.44], [-6.7, -9.28, 47.52], [-5.93, -6.45, 46.59], [-3.32, -6.67, 46.22], [-2.57, -9.19, 45.82], [-2.33, -5.55, 44.04], [-8.24, -8.07, 43.64], [-5.62, -8.28, 43.27], [-4.85, -5.44, 42.35], [-9.07, -9.26, 41.42], [-6.45, -9.48, 41.05], [-7.37, -5.35, 40.65], [-5.47, -8.36, 38.87], [-4.72, -10.88, 38.47], [-3.77, -4.44, 38.1], [-7.99, -8.26, 37.18], [-7.22, -5.42, 36.25], [-4.6, -5.64, 35.88], [-3.86, -8.16, 35.48], [-3.68, -4.5, 33.7], [-2.93, -7.01, 33.28], [-7.01, -7.17, 32.62], [-4.57, -11.01, 32.06], [-3.95, -8.13, 31.11], [-8.06, -8.46, 30.47], [-7.12, -10.91, 30.59]], "largest_force_eV_per_A": 0.044}, "notes_on_the_results": {"warnings": ["The slab of CdO carries a field, by which its levels are put 0.27 eV lower at the interface than in its middle. The values are less sure for that.", "r²SCAN all but closes CdO's gap, so its edges are less sure.", "In r²SCAN's narrower gaps the two crystals' bands overlap, so charge that passes between them may make the offsets too small.", "Alone, the slab of Ga₂Te₅ has rearranged, moving an atom of Ga by 1.3 Å. Its bare levels are that slab's, and the work is measured against it."]}, "run_times": ["structure search with the learned potential PET-MAD and D3 (230 atoms): 336 s on 16 vCPUs (AMD EPYC).", "r²SCAN+rVV10 potentials and edges of a bulk crystal in our DFT code, 2 runs (2 to 7 atoms): 6 to 7 s each on 16 vCPUs (AMD EPYC, Intel Xeon).", "HSE06 band edges of a bulk crystal in our DFT code, 2 runs (2 to 7 atoms): 5 to 8 s each on 16 vCPUs (AMD EPYC).", "r²SCAN+rVV10 relaxation of a slab in our DFT code (230 atoms): 1,649 s on 60 vCPUs (Intel Xeon).", "r²SCAN+rVV10 single point of a slab in our DFT code (230 atoms): 287 s on 60 vCPUs (Intel Xeon).", "r²SCAN+rVV10 relaxation of a slab in our DFT code, 2 runs (70 to 160 atoms): 194 to 412 s each on 16 vCPUs (Intel Xeon).", "r²SCAN+rVV10 single point of a slab in our DFT code, 2 runs (70 to 160 atoms): 79 to 224 s each on 16 vCPUs (AMD EPYC, Intel Xeon)."]}